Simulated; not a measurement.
{"material": "amorphous Si₈₅Y₁₀Ta₅ oxynitride with 21% N", "family": "silicate, aluminate and oxynitride glasses", "design": {"Al": 0, "Mg": 0, "Sr": 0, "La": 0, "Y": 10, "Sc": 0, "Ta": 5, "Ti": 0, "nitrogen": 21}, "nominal_atomic_percent": {"Si": 30.5, "Y": 3.59, "Ta": 1.79, "O": 50.66, "N": 13.47}, "method": "One small cell of this glass, which a learned potential quenched from the melt. r²SCAN in the DFT code relaxed the atoms without spin, in a cell whose volume the potential had set, and HSE06 was run on the result. A gap lies between a cell's highest filled and lowest empty levels at Γ, so tail and defect states count. The formation energy is from the elements' crystals and O₂ and N₂ molecules, with no correction. The quench is many orders of magnitude faster than any real melt's, and the glass has no hydrogen or pores, so a deposited film may be denser or lighter. This composition may crystallise, unmix or lose nitrogen when it is really melted.", "check_against_measurements": "None of these values has been checked against measurements.", "atoms_in_the_cell": {"N": 10, "O": 40, "Si": 24, "Ta": 1, "Y": 3}, "shows_crystalline_order": false, "formation_energy_ev_per_atom": -2.545, "r2scan_gap_ev": 3.136, "hse06_gap_ev": 4.118, "relaxation": {"converged": true, "steps": 8, "energy_change_ev": -0.151, "largest_force_left_ev_per_angstrom": 0.019}, "structure_from_the_learned_potential": {"cubic_cell_side_angstrom": 10.219, "positions_angstrom": {"N": [[7.272, 6.364, 8.611], [0.055, 9.966, 1.27], [7.657, 1.113, 2.188], [5.861, 1.333, 10.177], [5.931, 3.762, 8.451], [4.732, 6.435, 2.264], [6.375, 3.88, 2.886], [9.66, 5.574, 0.001], [6.909, 5.613, 0.654], [3.822, 7.378, 5.134]], "O": [[8.772, 8.001, 10.193], [10.131, 7.107, 2.543], [9.136, 7.066, 4.981], [8.679, 0.774, 6.176], [2.165, 6.497, 3.558], [3.816, 8.051, 9.981], [8.424, 8.905, 3.114], [9.919, 0.753, 3.747], [5.197, 8.164, 7.438], [5.043, 1.165, 7.697], [0.754, 4.669, 2.276], [7.339, 5.097, 6.263], [4.869, 5.583, 6.954], [2.263, 6.446, 0.985], [5.126, 0.172, 2.607], [8.45, 2.74, 4.221], [4.502, 5.644, 9.853], [0.386, 9.165, 6.419], [8.908, 3.368, 1.579], [0.368, 2.42, 5.853], [3.562, 2.699, 9.455], [1.127, 8.387, 9.376], [1.204, 1.947, 8.512], [2.576, 10.147, 0.221], [4.161, 2.282, 3.665], [2.706, 7.07, 7.49], [4.045, 0.183, 5.23], [9.37, 10.024, 8.706], [10.005, 6.467, 7.35], [1.669, 1.969, 1.122], [1.188, 3.914, 10.122], [7.479, 6.428, 3.086], [1.602, 4.271, 7.295], [3.042, 9.771, 7.846], [4.121, 4.794, 4.137], [2.517, 0.218, 2.927], [5.611, 3.299, 5.625], [2.811, 1.948, 6.544], [8.006, 8.634, 7.093], [6.503, 9.184, 0.708]], "Si": [[5.114, 3.521, 4.068], [1.992, 2.516, 9.834], [6.219, 0.433, 1.355], [1.462, 2.708, 7.035], [3.837, 6.362, 3.827], [9.937, 9.118, 9.979], [1.688, 0.401, 1.516], [8.246, 6.423, 10.073], [3.734, 0.659, 6.788], [9.421, 1.683, 5.011], [10.098, 4.279, 0.938], [8.757, 7.363, 3.417], [9.029, 0.081, 2.524], [5.944, 4.374, 6.798], [1.229, 6.194, 2.275], [6.351, 5.573, 2.252], [3.963, 0.67, 3.63], [9.265, 9.743, 7.06], [4.226, 7.085, 6.739], [5.121, 2.266, 9.033], [6.058, 5.268, 9.39], [2.677, 9.029, 9.272], [3.913, 6.7, 0.739], [7.817, 2.791, 2.687]], "Ta": [[8.261, 6.679, 6.851]], "Y": [[1.371, 7.424, 5.734], [6.276, 9.329, 8.826], [1.337, 5.786, 8.801]]}}, "structure_relaxed_by_dft": {"cubic_cell_side_angstrom": 10.219, "positions_angstrom": {"N": [[7.314, 6.308, 8.587], [0.04, 9.958, 1.28], [7.637, 1.118, 2.194], [5.815, 1.286, 10.151], [5.917, 3.764, 8.447], [4.746, 6.437, 2.264], [6.375, 3.879, 2.892], [9.678, 5.59, 0.023], [6.925, 5.581, 0.643], [3.787, 7.37, 5.16]], "O": [[8.763, 8.005, 10.161], [10.163, 7.117, 2.537], [9.14, 7.072, 4.967], [8.69, 0.751, 6.186], [2.186, 6.489, 3.534], [3.8, 8.073, 10.003], [8.413, 8.894, 3.104], [9.897, 0.74, 3.757], [5.21, 8.172, 7.478], [5.036, 1.192, 7.667], [0.76, 4.661, 2.28], [7.333, 5.109, 6.261], [4.877, 5.602, 6.924], [2.279, 6.428, 0.97], [5.099, 0.178, 2.593], [8.437, 2.739, 4.242], [4.522, 5.671, 9.833], [0.429, 9.175, 6.428], [8.889, 3.388, 1.59], [0.353, 2.416, 5.857], [3.534, 2.687, 9.45], [1.118, 8.401, 9.384], [1.179, 1.92, 8.512], [2.565, 10.157, 0.238], [4.157, 2.29, 3.671], [2.711, 7.072, 7.508], [4.025, 0.173, 5.227], [9.369, 10.038, 8.707], [10.008, 6.427, 7.341], [1.633, 1.968, 1.12], [1.152, 3.895, 10.102], [7.509, 6.415, 3.049], [1.611, 4.242, 7.316], [3.044, 9.806, 7.88], [4.157, 4.824, 4.178], [2.498, 0.233, 2.933], [5.618, 3.295, 5.624], [2.793, 1.945, 6.534], [8.044, 8.614, 7.101], [6.531, 9.195, 0.708]], "Si": [[5.109, 3.529, 4.079], [1.966, 2.5, 9.827], [6.205, 0.426, 1.353], [1.445, 2.684, 7.044], [3.845, 6.375, 3.831], [9.931, 9.121, 9.976], [1.673, 0.404, 1.519], [8.256, 6.419, 10.063], [3.728, 0.667, 6.784], [9.406, 1.676, 5.021], [10.093, 4.278, 0.95], [8.778, 7.355, 3.406], [9.005, 0.079, 2.534], [5.934, 4.383, 6.789], [1.243, 6.184, 2.26], [6.367, 5.56, 2.239], [3.957, 0.679, 3.628], [9.294, 9.722, 7.061], [4.234, 7.112, 6.766], [5.098, 2.264, 9.026], [6.08, 5.266, 9.377], [2.664, 9.043, 9.285], [3.931, 6.715, 0.734], [7.812, 2.795, 2.701]], "Ta": [[8.273, 6.666, 6.843]], "Y": [[1.408, 7.427, 5.715], [6.324, 9.447, 8.828], [1.338, 5.76, 8.803]]}}, "run_times": ["a learned potential's quench at 7 K/ps in LAMMPS, 4 melts to a run, 4 runs (396 to 401 atoms): 4,804 to 4,907 s each on 4 vCPUs (Intel Xeon).", "a learned potential's quench of 6 small cells in LAMMPS (81 atoms): 263 s on 4 vCPUs (Intel Xeon).", "r²SCAN relaxation, 6 runs (78 to 81 atoms): 33 to 50 s each on 16 vCPUs (AMD EPYC, Intel Xeon).", "r²SCAN single point, 6 runs (78 to 81 atoms): 6 to 13 s each on 16 vCPUs (AMD EPYC, Intel Xeon).", "HSE06 single point, 6 runs (78 to 81 atoms): 13 to 20 s each on 16 vCPUs (AMD EPYC, Intel Xeon)."]}